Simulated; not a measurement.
{"property": "local vibrational modes of a defect", "host": "polar orthorhombic HfO₂", "formula": "HfO2", "defect": "C on a site of O paired with N on a site of O", "symbol": "C_O–N_O", "charge": "-1", "space_group_of_the_host": "Pca2_1", "series": ["Local modes of C on a site of O paired with another defect, in polar orthorhombic HfO₂", "Local modes of C_O–N_O in polar orthorhombic HfO₂, by charge", "Local modes of C_O–N_O(-1) across hosts"], "method": "Every value is calculated by DFT, and not measured, in the plane-wave PAW program VASP 6.6.1, and is in the meta-GGA r²SCAN unless it's under another method's name. The cell has 96 sites, on the lattice of r²SCAN in our DFT code, with one mean-value k-point, a cutoff of 500 eV and the PAW files C_GW_new, Hf_sv_GW, N_GW_new and O_GW_new. Its charge has a uniform background, and its forces no correction for that. Each run began with a rough one in PBEsol, from neutral atoms, whose mismatch in charge can set off a BRMIX warning there. The form and spin that it starts from were the lowest at this charge in HSE06, in a search of many sites, shapes and spins in our DFT code, on an earlier build, in which this charge is stable for some Fermi levels. That leaves out states whose carrier spreads into the host's bands. Such a search misses a lower form in about 4% of cases. r²SCAN relaxed that start, and moved each light atom (N#2 and C#1) by ±0.02 Å along three axes. The other force constants began as the perfect supercell's in r²SCAN, with guessed springs for new bonds. Those that a local mode needs were then calculated, by further moves along it, until at least 95% of it lay along calculated moves. That analysis is by our own code. To compare methods, the screened hybrid HSE06 and the GGAs PBEsol and RPBE were each set to relax the defect in that cell, and to move it there along the highest of those modes, up to three (only the highest of a degenerate set), allowing for a small change in their shape. All keep that one lattice. Each method's own would change its values. There is no dispersion term, spin–orbit coupling, temperature or zero-point expansion of the lattice.", "lab_check": "For modes of heavier atoms, r²SCAN passed a check against 45 measured lines in semiconductors, with none in an oxide. It found no mode for one. Its harmonic values of the rest were 2.0% off on average and 9% at worst, and its changes between defects in one host were 8% off, with the right sign in 269 of the 270 that were over 3%. HSE06 was about 2% off, and PBEsol and RPBE 3 to 4% too low. Over both H and heavier atoms, 45 isotope shifts were 4.6% off. Most of the measured lines were read in abstracts, reviews and tables, and no mode in a gap of the host's bands was among them.", "known_error": "In 95 defects in oxides, nitrides and other crystals with wide gaps, a cell of about twice this size changed local modes by 0.5% on average and 2.6% at most, but for one that relaxed otherwise. A 2×2×2 k-mesh changed those of about 120 defects by 0.2% on average and 3% at most. Harder PAW files at 950 eV changed 115 defects' modes by 0.5% on average and 7% at most. Moving every atom changed three defects' by at most 0.2%. A mode near a band's edge can count as local in one cell and not in another, and one can be missed if it's weakly localised, above all in a gap, or if it lies mostly on a displaced neighbour. Under 1,000 cm⁻¹ HSE06's values, which come from its forces, are now and then rough. ", "definitions": "A local mode here lies outside the perfect crystal's phonon bands (over 1% above their top, or in a gap and 2.5% clear of them), and has at least 30% of its kinetic energy on the light atoms and their neighbours. The defect's other atoms may have modes of their own, which are given apart, and only where they were calculated and lie over 2% above the bands. The point group is that of the atoms within about 3 Å of the defect, to 0.05 Å. Modes that it makes degenerate are given as one, at their mean, since the cell's shape and its k-points can split them, and can lower the point group too. Wavenumbers are harmonic unless they're called anharmonic, and are for each element's commonest isotope. Whether a mode shows in infrared absorption or Raman scattering isn't calculated. A light atom's force constants and own wavenumbers are with every other atom held, along its three principal axes, and aren't lines of a spectrum. Its quartiles are those of the wavenumbers among which its kinetic energy along that axis is shared once all atoms move. Inside the host's bands these are rough, since they rest mostly on the perfect crystal's force constants, and are no sharp lines. A small v is a vacancy.", "notes": ["In the search this charge was stable over less than 0.15 eV of Fermi levels in HSE06 and not stable in r²SCAN, so it may not occur in equilibrium."], "structure_in_r²SCAN": {"shape": "One C lies 0.43 Å from a 4-fold site of O, with 1 N at 1.62 Å, 4 Hf at 2.16 to 2.39 Å and 3 O at 2.63 to 2.76 Å. One N lies 0.51 Å from a 4-fold site of O, with 1 C at 1.62 Å, 4 Hf at 2.12 to 2.42 Å and 2 O at 2.69 to 2.72 Å. Those two atoms are 1.62 Å apart.", "point_group": "C1", "atoms_Å": {"C#1": "0.000 0.000 0.000", "N#2": "0.072 0.012 1.618", "Hf#3": "1.743 -0.998 0.795", "Hf#4": "-1.205 1.574 0.899", "Hf#5": "-1.330 -0.874 -1.552", "Hf#6": "-1.402 -0.906 3.250", "Hf#7": "1.192 1.424 -1.506", "Hf#8": "1.234 1.395 3.221", "O#9": "0.666 2.539 0.186", "O#10": "-1.953 3.240 0.047"}, "largest_force_left_eV/Å": 0.008}, "electrons_in_r²SCAN": {"net_spin_μB": 0, "least_gap_within_one_spin_at_the_k_point_eV": 2.29, "energies_of_other_net_spins_above_it_unrelaxed_eV": {"2 μB": 2.13}}, "top_of_the_host's_phonon_bands_in_r²SCAN": "786 cm⁻¹, from the force constants of a perfect cell of 144 sites. Those lack the long-range field of the longest longitudinal optical waves, which may lie higher, or in a gap. Without that field a gap among the optical bands can also close, and a mode in it then isn't listed.", "local_modes": [{"r²SCAN_wavenumber_cm⁻¹": 800, "degeneracy": 1, "lies": "2% above the host's phonon bands, but so near them that the longest longitudinal optical waves, which the cell lacks, may reach it", "motion": "It mainly stretches Hf#3–C#1.", "shares_of_its_kinetic_energy": {"C#1": 0.43, "N#2": 0.18, "O#10": 0.11, "O#9": 0.04}, "moves_for_a_longest_of_1": {"C#1": "-0.81 0.50 -0.30", "N#2": "-0.45 0.34 0.20", "O#9": "-0.17 -0.20 -0.04", "O#10": "0.16 -0.37 0.18"}, "changes_of_bonds_with_those_moves": {"C#1–N#2": 0.51, "N#2–Hf#3": 0.63, "N#2–Hf#4": -0.46, "N#2–Hf#6": -0.29, "N#2–Hf#8": -0.11, "C#1–Hf#3": 1.03, "C#1–Hf#4": -0.7, "C#1–Hf#5": -0.5, "C#1–O#9": -0.5}, "isotopes_in_r²SCAN": [{"change": "¹⁵N in place of ¹⁴N at N#2", "wavenumber_cm⁻¹": 796, "shift_cm⁻¹": -4.1}, {"change": "¹³C in place of ¹²C at C#1", "no_value": "It then mixes with other modes, or no longer counts as local."}, {"change": "¹⁸O in place of ¹⁶O at O#10", "wavenumber_cm⁻¹": 797, "shift_cm⁻¹": -3.2}], "by_method_cm⁻¹": {"r²SCAN": 800, "HSE06": 805, "PBEsol": 784, "RPBE": 797}, "methods'_range_as_%_of_their_mean": 2.7}], "light_atoms_in_r²SCAN": [{"atom": "N#2", "neighbours_Å": {"C#1": 1.62, "Hf#3": 2.119, "Hf#4": 2.142, "Hf#6": 2.382, "Hf#8": 2.415}, "principal_axes": [{"axis": "-0.81 0.56 0.19", "force_constant_eV/Å²": 24.1, "own_wavenumber_cm⁻¹": 685, "quartiles_cm⁻¹": [630, 700, 740]}, {"axis": "0.07 -0.22 0.97", "force_constant_eV/Å²": 14.7, "own_wavenumber_cm⁻¹": 534, "quartiles_cm⁻¹": [380, 480, 650]}, {"axis": "0.59 0.80 0.13", "force_constant_eV/Å²": 7.43, "own_wavenumber_cm⁻¹": 380, "quartiles_cm⁻¹": [280, 330, 430]}]}, {"atom": "C#1", "neighbours_Å": {"N#2": 1.62, "Hf#3": 2.16, "Hf#4": 2.176, "Hf#5": 2.223, "Hf#7": 2.391, "O#9": 2.631}, "principal_axes": [{"axis": "-0.84 0.45 -0.30", "force_constant_eV/Å²": 23.2, "own_wavenumber_cm⁻¹": 725, "quartiles_cm⁻¹": [700, 760, 800]}, {"axis": "0.08 0.65 0.76", "force_constant_eV/Å²": 19.3, "own_wavenumber_cm⁻¹": 661, "quartiles_cm⁻¹": [580, 720, 750]}, {"axis": "0.54 0.61 -0.58", "force_constant_eV/Å²": 11.7, "own_wavenumber_cm⁻¹": 514, "quartiles_cm⁻¹": [370, 510, 610]}]}], "bonds_by_method_Å": {"C#1–N#2": {"r²SCAN": 1.62, "HSE06": 1.607, "PBEsol": 1.587, "RPBE": 1.608}}, "host_crystal": {"primitive_cell_Å": ["0.0000 5.0301 0.0000", "0.0000 0.0000 5.0588", "5.2461 0.0000 0.0000"], "supercell_matrices": {"96 sites": [[0, 0, 2], [1, 2, 0], [-2, 0, 1]]}}, "run_times": ["r²SCAN relaxation, force constants and local modes, in VASP, in the small cell (96 atoms): 2,897 s on 32 vCPUs (AMD EPYC).", "HSE06 relaxation and displacements, in VASP, in the small cell (96 atoms): 4,277 s on 32 vCPUs (AMD EPYC).", "PBEsol relaxation and displacements, in VASP, in the small cell (96 atoms): 724 s on 16 vCPUs (Intel Xeon).", "RPBE relaxation and displacements, in VASP, in the small cell (96 atoms): 836 s on 16 vCPUs (Intel Xeon).", "r²SCAN single point at another spin, in VASP, in the small cell (96 atoms): 362 s on 32 vCPUs (AMD EPYC)."]}